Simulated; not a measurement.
{"material": "F-43m GaAs(110) on I-42d MgSiAs₂(101)", "family": "junctions of semiconductors and insulators", "design": {"substrate": "MgSiAs2", "film": "GaAs", "fit": 1}, "method": "One abrupt interface between two stoichiometric slabs in vacuum, at 0 K, with the film strained to the substrate. Indices are on the axes of each space group's standard setting. Each crystal was relaxed beforehand in r²SCAN+rVV10 in VASP. The learned potential PET-MAD ranked its faces and endings, and with D3 chose the arrangement, and but for magnetic metals and some other magnets set the film's thinning and inner displacements and each slab's far face, which DFT holds as they are. r²SCAN+rVV10 in our DFT code (PAW, 480 eV, dipole correction) relaxed up to 6 Å on each side of the interface, and the same atoms of each slab alone, for up to three pairs of endings. The values are those of the pair with the highest work of separation less the cost of its two cuts, which is the potential's less what the bare slabs gain in DFT. Band edges are those of the unstrained bulk crystals in HSE06, plus any spin–orbit shift from r²SCAN in VASP, lined up by the atoms' potentials in each slab's middle, and followed to the interface along any field there.", "check_against_measurements": {"summary": "The valence offsets were compared with published measurements on 103 pairs, whatever face was measured, and the conduction offsets on 40, many of them derived from measured gaps. They were 0.91 and 0.93 eV off (root mean square). Half of the valence offsets were within 0.38 eV, but 19 missed by over 1 eV, and the worst by 3.9 eV. Sorted afterwards, those with a face that is said to be made neutral by a partly filled plane, or with a warning of a field, did no better than predicting no change, and those with a gap of over 6 eV were about 1.2 eV off. The work and the dipole are unchecked. About a fifth of the library was added after this comparison: most of its magnets, ordered alloys and semimetals, every crystal of over 24 atoms, and those with Pr, Nd or a noble gas.", "properties": {"valence offset": {"bar": "missed, with a mean error in a change of 0.92 eV, against a bar of 0.35 and 1.76 for predicting no change", "least_change_taken_as_resolved": "0.95 eV"}, "conduction offset": {"bar": "missed, with a mean error in a change of 0.70 eV, against a bar of 0.35 and 1.42 for predicting no change", "least_change_taken_as_resolved": "0.95 eV"}}}, "known_limit": "Our DFT code often warns that a k-mesh, which is shifted off Γ, lacks the crystal's symmetry. For 107 bulk crystals with that warning, the HSE06 gaps were within 0.1 eV of VASP's. Its effect on the slabs is untested.", "warnings": ["Nothing tests how far the two crystals would react in time, or whether this interface could be grown. Other faces, endings or oxygen contents can give very different values."], "caution": "Some of these results are doubtful; see the notes after them.", "substrate": {"formula": "MgSiAs2", "space_group": "I-42d", "lattice_lengths_A": [5.901, 5.901, 10.67], "face": "(101)", "cells_in_the_ending": 2, "outer_planes_before_relaxing": "Mg, As at 0.6 Å, Mg at 1.3 Å, As₂ at 2.1 Å", "on_the_relaxed_bare_face": "each element's outermost atom lies at a depth of 0.0 Å for As, 0.6 Å for Mg and 2.1 Å for Si", "hse06_gap_eV": 1.76, "r2scan_rvv10_gap_without_spin_orbit_coupling_eV": 1.47, "spin_orbit_coupling_included": true, "bare_ionisation_energy_eV": 5.25, "bare_electron_affinity_eV": 3.5}, "film": {"formula": "GaAs", "space_group": "F-43m", "lattice_lengths_A": [5.65, 5.65, 5.65], "face": "(110)", "cells_in_the_ending": 1, "outer_planes_before_relaxing": "GaAs, GaAs at 2.0 Å", "on_the_relaxed_bare_face": "each element's outermost atom lies at a depth of 0.0 Å for As and 0.7 Å for Ga", "note": "The lattice lengths are the unstrained crystal's, and the bare levels the strained film's.", "hse06_gap_eV": 1.31, "r2scan_rvv10_gap_without_spin_orbit_coupling_eV": 1.02, "spin_orbit_coupling_included": true, "bare_ionisation_energy_eV": 5.25, "bare_electron_affinity_eV": 3.94}, "fit": "3 cells of GaAs(110) on 2 of MgSiAs₂(101), with [001] along [010], in 71.9 Å² and 152 atoms; the film is strained by +4.4% and +1.7% in the plane and −1.6% along its normal", "values": {"valence_offset_eV": 0.06, "conduction_offset_eV": -0.39, "work_of_separation_J_per_m2": 0.87, "shortest_distance_across_A": 2.37, "interface_dipole_eV": 0.05, "alignment": "between types I and II, as the two valence edges are nearly level"}, "standard_errors": {}, "definitions": {"valence_offset_eV": "The film's valence edge less the substrate's.", "conduction_offset_eV": "The film's conduction edge less the substrate's.", "work_of_separation_J_per_m2": "The energy to part the interface into two relaxed slabs, with the film still strained.", "shortest_distance_across_A": "The shortest distance between an atom of the substrate and one of the film.", "interface_dipole_eV": "How far joining raises the film's levels against the substrate's, from where a common vacuum level puts them."}, "search": ["the learned potential PET-MAD, with D3's dispersion, relaxed 32 placings of 2 pairs of endings, and has a work of separation of 0.88 J/m² for this one", "MgSiAs₂(101) is made neutral by a partly filled outer plane, and ends, before relaxing and in 2 cells of its face, in Mg, As at 0.6 Å, Mg at 1.3 Å, As₂ at 2.1 Å", "GaAs ends, before relaxing and in one cell of its face, in GaAs, GaAs at 2.0 Å"], "other_endings": ["in the same DFT with MgSiAs₂ ending in As, Mg₂ at 0.6 Å, As₂ at 1.5 Å, Si₂ at 1.9 Å, which ranks 0.19 J/m² behind: valence offset +0.63 eV, conduction offset +0.17 eV, dipole +0.60 eV and work of separation 0.77 J/m², with a bare ionisation energy of 5.28 eV for MgSiAs₂ and As–As nearest across (its joined cell's furthest atom, of Mg, moved 1.41 Å; less sure, for a rearranged joined cell and a rearranged bare slab)"], "bonding": "shortest distance across 2.37 Å (Ga–As, the film's atom first); contacts within 1.17 times their covalent radii and 0.7 Å of both atoms' shortest: Ga–As 2.8 per nm² at 2.37–2.60 Å, As–Mg 2.8 per nm² at 2.55–2.56 Å, As–Si 1.4 per nm² at 2.64 Å", "structure": {"cell_A": [[5.901, 0.0, 0.0], [0.0, 12.193, 0.0], [0.0, 0.0, 64.0]], "symbols": "Mg As Mg As As Si Si As As Si Si As As Mg Mg As As Mg Mg As As Si Si As As Si Si As As Mg Mg As As Mg Mg As As Si Si As As Si Si As As Mg Mg As As Mg Mg As As Si Si As As Si Si As As Mg Mg As As Mg Mg As As Si Si As As Si Si As As Mg As Mg Ga As Ga As Ga As Ga As Ga As Ga As Ga As Ga As Ga As Ga As Ga As Ga As Ga As Ga As Ga As Ga As Ga As Ga As Ga As Ga As Ga As Ga As Ga As Ga As Ga As Ga As Ga As Ga As Ga As Ga As Ga As Ga As Ga As Ga As Ga As Ga As", "substrate_atoms": 80, "positions_from_the_learned_potential_A": [[0.7, 9.88, 8.32], [1.97, 11.89, 7.48], [0.47, 1.37, 8.76], [4.25, 9.48, 9.26], [1.63, 3.75, 9.06], [2.98, 11.47, 9.52], [0.31, 5.35, 10.09], [1.26, 7.45, 10.02], [4.25, 1.16, 10.28], [5.79, 9.17, 11.0], [3.0, 3.05, 10.88], [1.5, 10.92, 11.36], [4.38, 4.93, 11.39], [0.04, 0.71, 12.24], [2.86, 6.97, 12.1], [4.6, 8.71, 12.93], [1.71, 2.65, 12.83], [2.95, 10.63, 13.51], [0.0, 4.53, 13.51], [4.43, 0.42, 14.34], [1.48, 6.52, 14.34], [2.95, 2.2, 14.8], [0.0, 8.29, 14.8], [1.26, 10.17, 15.44], [4.21, 4.08, 15.44], [0.0, 12.06, 16.09], [2.95, 5.96, 16.09], [1.48, 1.64, 16.55], [4.43, 7.74, 16.55], [0.0, 3.63, 17.38], [2.95, 9.72, 17.38], [4.64, 11.6, 18.03], [1.69, 5.51, 18.03], [2.95, 1.29, 18.67], [0.0, 7.39, 18.67], [4.43, 3.28, 19.5], [1.48, 9.37, 19.5], [2.95, 5.05, 19.96], [0.0, 11.15, 19.96], [1.26, 0.84, 20.61], [4.21, 6.93, 20.61], [0.0, 2.72, 21.25], [2.95, 8.82, 21.25], [1.48, 4.5, 21.71], [4.43, 10.59, 21.71], [0.0, 6.48, 22.54], [2.95, 0.38, 22.54], [4.64, 2.27, 23.19], [1.69, 8.36, 23.19], [2.95, 4.15, 23.84], [0.0, 10.24, 23.84], [4.43, 6.13, 24.67], [1.48, 0.03, 24.67], [2.95, 7.91, 25.13], [0.0, 1.81, 25.13], [1.26, 3.69, 25.77], [4.21, 9.79, 25.77], [0.0, 5.57, 26.42], [2.95, 11.67, 26.42], [1.48, 7.35, 26.88], [4.43, 1.26, 26.88], [0.0, 9.34, 27.71], [2.95, 3.24, 27.71], [4.67, 5.04, 28.41], [1.6, 11.36, 28.24], [2.94, 6.91, 28.93], [5.79, 0.88, 29.27], [4.24, 9.03, 29.58], [1.51, 2.85, 30.07], [2.85, 10.87, 30.11], [5.89, 4.63, 30.43], [1.2, 6.6, 30.81], [4.12, 0.32, 31.37], [5.83, 8.55, 31.23], [2.84, 2.25, 31.97], [1.08, 10.56, 31.56], [4.43, 4.12, 32.35], [2.97, 6.3, 32.7], [4.54, 8.29, 33.1], [3.24, 10.47, 32.99], [3.47, 10.08, 55.86], [4.67, 8.05, 56.52], [0.11, 8.05, 54.43], [1.56, 10.09, 54.36], [3.08, 10.09, 52.38], [4.55, 8.06, 52.41], [0.12, 8.06, 50.43], [1.57, 10.09, 50.43], [3.07, 10.09, 48.47], [4.53, 8.06, 48.47], [0.12, 8.06, 46.5], [1.57, 10.09, 46.5], [3.07, 10.09, 44.54], [4.53, 8.06, 44.53], [0.12, 8.06, 42.57], [1.57, 10.09, 42.57], [3.07, 10.09, 40.6], [4.53, 8.06, 40.6], [0.14, 8.03, 38.69], [1.55, 10.12, 38.71], [3.11, 10.07, 36.85], [4.48, 8.03, 36.81], [0.14, 8.08, 34.94], [1.64, 10.08, 34.95], [3.47, 1.95, 55.86], [4.67, 12.11, 56.52], [0.11, 12.12, 54.43], [1.56, 1.96, 54.36], [3.08, 1.96, 52.38], [4.55, 12.12, 52.41], [0.12, 12.12, 50.43], [1.57, 1.96, 50.43], [3.07, 1.96, 48.47], [4.53, 12.12, 48.47], [0.12, 12.12, 46.5], [1.57, 1.96, 46.5], [3.07, 1.96, 44.54], [4.53, 12.12, 44.53], [0.12, 12.12, 42.57], [1.57, 1.96, 42.57], [3.07, 1.96, 40.6], [4.53, 12.12, 40.6], [0.12, 12.18, 38.64], [1.6, 1.98, 38.54], [3.05, 2.04, 36.49], [4.5, 12.19, 36.62], [0.46, 12.15, 35.05], [1.61, 2.05, 34.3], [3.47, 6.02, 55.86], [4.67, 3.98, 56.52], [0.11, 3.99, 54.43], [1.56, 6.02, 54.36], [3.08, 6.03, 52.38], [4.55, 3.99, 52.41], [0.12, 3.99, 50.43], [1.57, 6.03, 50.43], [3.07, 6.02, 48.47], [4.53, 3.99, 48.47], [0.12, 3.99, 46.5], [1.57, 6.03, 46.5], [3.07, 6.02, 44.54], [4.53, 3.99, 44.53], [0.12, 3.99, 42.57], [1.57, 6.03, 42.57], [3.07, 6.02, 40.6], [4.53, 3.99, 40.6], [0.09, 3.99, 38.59], [1.57, 5.99, 38.66], [3.0, 6.0, 36.67], [4.52, 4.0, 36.53], [0.03, 4.05, 34.48], [1.49, 6.04, 34.75]], "relaxed_positions_A": [[0.7, 9.88, 8.32], [1.97, 11.89, 7.48], [0.47, 1.37, 8.76], [4.25, 9.48, 9.26], [1.63, 3.75, 9.06], [2.98, 11.47, 9.52], [0.31, 5.35, 10.09], [1.26, 7.45, 10.02], [4.25, 1.16, 10.28], [5.79, 9.17, 11.0], [3.0, 3.05, 10.88], [1.5, 10.92, 11.36], [4.38, 4.93, 11.39], [0.04, 0.71, 12.24], [2.86, 6.97, 12.1], [4.6, 8.71, 12.93], [1.71, 2.65, 12.83], [2.95, 10.63, 13.51], [0.0, 4.53, 13.51], [4.43, 0.42, 14.34], [1.48, 6.52, 14.34], [2.95, 2.2, 14.8], [0.0, 8.29, 14.8], [1.26, 10.17, 15.44], [4.21, 4.08, 15.44], [0.0, 12.06, 16.09], [2.95, 5.96, 16.09], [1.48, 1.64, 16.55], [4.43, 7.74, 16.55], [0.0, 3.63, 17.38], [2.95, 9.72, 17.38], [4.64, 11.6, 18.03], [1.69, 5.51, 18.03], [2.95, 1.29, 18.67], [0.0, 7.39, 18.67], [4.43, 3.28, 19.5], [1.48, 9.37, 19.5], [2.95, 5.05, 19.96], [0.0, 11.15, 19.96], [1.26, 0.84, 20.61], [4.21, 6.93, 20.61], [0.0, 2.72, 21.25], [2.95, 8.82, 21.25], [1.48, 4.5, 21.71], [4.43, 10.59, 21.71], [0.0, 6.48, 22.54], [2.95, 0.38, 22.54], [4.64, 2.27, 23.19], [1.69, 8.36, 23.19], [2.95, 4.15, 23.84], [0.0, 10.24, 23.84], [4.43, 6.13, 24.67], [1.48, 0.03, 24.67], [2.95, 7.91, 25.13], [0.0, 1.81, 25.13], [1.26, 3.69, 25.77], [4.21, 9.79, 25.77], [0.0, 5.57, 26.42], [2.95, 11.67, 26.42], [1.48, 7.35, 26.88], [4.43, 1.26, 26.88], [0.0, 9.34, 27.71], [2.95, 3.24, 27.71], [4.67, 5.03, 28.42], [1.61, 11.37, 28.25], [2.93, 6.9, 28.93], [5.79, 0.87, 29.28], [4.23, 9.01, 29.59], [1.51, 2.85, 30.09], [2.84, 10.85, 30.12], [5.89, 4.63, 30.44], [1.2, 6.6, 30.83], [4.14, 0.32, 31.39], [5.82, 8.56, 31.24], [2.85, 2.25, 31.97], [1.06, 10.57, 31.57], [4.43, 4.12, 32.37], [2.97, 6.3, 32.69], [4.54, 8.29, 33.12], [3.23, 10.48, 32.99], [3.47, 10.09, 55.87], [4.66, 8.06, 56.53], [0.1, 8.06, 54.45], [1.55, 10.1, 54.37], [3.08, 10.1, 52.4], [4.54, 8.07, 52.42], [0.12, 8.07, 50.44], [1.57, 10.1, 50.44], [3.07, 10.1, 48.48], [4.52, 8.07, 48.48], [0.12, 8.07, 46.51], [1.57, 10.1, 46.51], [3.07, 10.1, 44.55], [4.52, 8.07, 44.55], [0.12, 8.07, 42.58], [1.57, 10.1, 42.58], [3.07, 10.1, 40.62], [4.52, 8.07, 40.62], [0.14, 8.03, 38.7], [1.54, 10.12, 38.73], [3.12, 10.08, 36.86], [4.49, 8.03, 36.82], [0.15, 8.09, 34.94], [1.66, 10.07, 34.96], [3.47, 1.96, 55.87], [4.66, 12.12, 56.53], [0.1, 12.13, 54.45], [1.55, 1.97, 54.37], [3.08, 1.97, 52.4], [4.54, 12.13, 52.42], [0.12, 12.13, 50.44], [1.57, 1.97, 50.44], [3.07, 1.97, 48.48], [4.52, 12.13, 48.48], [0.12, 12.13, 46.51], [1.57, 1.97, 46.51], [3.07, 1.97, 44.55], [4.52, 12.13, 44.55], [0.12, 12.13, 42.58], [1.57, 1.97, 42.58], [3.07, 1.97, 40.62], [4.52, 12.13, 40.62], [0.12, 12.18, 38.64], [1.6, 1.99, 38.55], [3.06, 2.03, 36.49], [4.51, 12.18, 36.62], [0.48, 12.14, 35.02], [1.63, 2.07, 34.31], [3.47, 6.03, 55.87], [4.66, 3.99, 56.53], [0.1, 4.0, 54.45], [1.55, 6.03, 54.37], [3.08, 6.04, 52.4], [4.54, 4.0, 52.42], [0.12, 4.0, 50.44], [1.57, 6.04, 50.44], [3.07, 6.04, 48.48], [4.52, 4.0, 48.48], [0.12, 4.0, 46.51], [1.57, 6.04, 46.51], [3.07, 6.04, 44.55], [4.52, 4.0, 44.55], [0.12, 4.0, 42.58], [1.57, 6.04, 42.58], [3.07, 6.04, 40.62], [4.52, 4.0, 40.62], [0.09, 3.98, 38.59], [1.57, 6.0, 38.67], [3.01, 6.0, 36.68], [4.52, 4.01, 36.55], [0.04, 4.06, 34.48], [1.49, 6.04, 34.76]], "largest_force_eV_per_A": 0.035}, "notes_on_the_results": {"warnings": ["MgSiAs₂'s bare levels, and so the dipole, are those of its partly filled plane, and may be far from a real surface's. So may the line-up, where the crystals hardly bond.", "The joined cell has rearranged, moving an atom of Mg in MgSiAs₂ by 1.4 Å, and another search could end elsewhere."]}, "run_times": ["structure search with the learned potential PET-MAD and D3 (152 atoms): 238 s on 16 vCPUs (AMD EPYC).", "r²SCAN+rVV10 potentials and edges of a bulk crystal in our DFT code, 2 runs (2 to 8 atoms): 9 to 14 s each on 16 vCPUs (Intel Xeon).", "HSE06 band edges of a bulk crystal in our DFT code, 2 runs (2 to 8 atoms): 11 to 16 s each on 16 vCPUs (AMD EPYC, Intel Xeon).", "r²SCAN+rVV10 relaxation of a slab in our DFT code, 5 runs (72 to 152 atoms): 110 to 1,968 s each on 16 vCPUs (Intel Xeon).", "r²SCAN+rVV10 single point of a slab in our DFT code, 5 runs (72 to 152 atoms): 58 to 466 s each on 16 vCPUs (AMD EPYC, Intel Xeon)."]}